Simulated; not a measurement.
{"material": "Pm-3m YZn(111) on I4₁/amd Mg₂NF(100)", "family": "metals on semiconductors and insulators", "design": {"substrate": "Mg2NF", "film": "YZn", "fit": 1}, "method": "One abrupt interface between two stoichiometric slabs in vacuum, at 0 K, with the film strained to the substrate. Indices are on the axes of each space group's standard setting. Each crystal was relaxed beforehand in r²SCAN+rVV10 in VASP. The learned potential PET-MAD ranked its faces and endings, and with D3 chose the arrangement, and but for magnetic metals and some other magnets set the film's thinning and inner displacements and each slab's far face, which DFT holds as they are. r²SCAN+rVV10 in our DFT code (PAW, 480 eV, dipole correction) relaxed up to 6 Å on each side of the interface, and the same atoms of each slab alone, for up to three pairs of endings. The values are those of the pair with the highest work of separation less the cost of its two cuts, which is the potential's less what the bare slabs gain in DFT. Band edges are those of the unstrained bulk crystals in HSE06, plus any spin–orbit shift from r²SCAN in VASP, lined up by the atoms' potentials in each slab's middle, and followed to the interface along any field there.", "check_against_measurements": {"summary": "The barriers were compared with published measurements on 249 pairs, whatever face was measured and with a pair's two barriers related by its measured gap, and were 0.45 eV off for electrons and 0.53 for holes (root mean square), with the largest misses on wide gaps. Their differences between two substrates under one metal beat predicting none, though for electrons only narrowly without the gaps of over 5 eV, but those between two metals on one substrate didn't: they were 0.44 eV off against 0.38, though 70% of those measured at 0.2 eV or more had the right sign. The works were compared with those of 62 pairs, mostly from liquid drops on ceramics or glass and then raised by 28% (the median by which the solid metals' calculated surface energies exceed their liquids' measured surface tensions), and were 0.76 J/m² too high on average, most of all on nitrides, SiC and diamond, and their differences were worse than predicting none (1.04 against 0.54 J/m²). The dipole is unchecked. Where two metals' barriers were calculated to differ by 0.65 eV or more, the measured difference was typically a third of that, so a ranking of metals is the calculation's, and may not hold in real contacts. The 25 electron barriers that were calculated at 0.6 eV or less, with 1.5 eV or more for holes, were 0.5 eV too low on average. About a fifth of the library was added after this comparison: most of its magnets, ordered alloys and semimetals, every crystal of over 24 atoms, and those with Pr, Nd or a noble gas. Eleven electron barriers with those metals, seven of them Cr's, were then 0.77 eV off, or 0.43 without Cr on BN, which was 2.2 eV too low. Three more were stopped unfinished.", "properties": {"electron barrier": {"bar": "missed, with an error in a change of substrate of 0.63 eV, against a bar of 0.40 and 1.31 for predicting no change", "least_change_taken_as_resolved": "0.65 eV"}, "hole barrier": {"bar": "missed, with an error in a change of substrate of 0.80 eV, against a bar of 0.40 and 1.71 for predicting no change", "least_change_taken_as_resolved": "0.8 eV"}}, "failed": {"a barrier's change between two metals on one substrate": "an error of 0.44 eV, against a bar of 0.40 and 0.38 for predicting no change", "work of separation": "an error in a change of 1.04 J/m², against a bar of 0.45 and 0.54 for predicting no change"}}, "known_limit": "Against measurements of liquid metals on crystals with a gap, this method's works of separation did worse than predicting no change. They are those of ideal, clean faces, and can be many times the measured ones, above all on diamond, SiC and nitrides. Our DFT code often warns that a k-mesh, which is shifted off Γ, lacks the crystal's symmetry. For 107 bulk crystals with that warning, the HSE06 gaps were within 0.1 eV of VASP's. Its effect on the slabs is untested.", "warnings": ["Nothing tests how far the two crystals would react in time, or whether this interface could be grown. Other faces, endings or oxygen contents can give very different values."], "caution": "Some of these results are doubtful; see the notes after them.", "substrate": {"formula": "Mg2NF", "space_group": "I4_1/amd", "lattice_lengths_A": [4.156, 4.156, 9.986], "face": "(100)", "cells_in_the_ending": 1, "outer_planes_before_relaxing": "Mg₄N₂F₂, Mg₄N₂F₂ at 2.1 Å", "on_the_relaxed_bare_face": "each element's outermost atom lies at a depth of 0.0 Å for F, 0.1 Å for Mg and 0.1 Å for N", "hse06_gap_eV": 3.67, "r2scan_rvv10_gap_without_spin_orbit_coupling_eV": 2.93, "spin_orbit_coupling_included": false, "bare_ionisation_energy_eV": 4.97, "bare_electron_affinity_eV": 1.3}, "film": {"formula": "YZn", "space_group": "Pm-3m", "lattice_lengths_A": [3.553, 3.553, 3.553], "face": "(111)", "cells_in_the_ending": 1, "outer_planes_before_relaxing": "Zn, Y at 1.0 Å, Zn at 2.1 Å", "on_the_relaxed_bare_face": "each element's outermost atom lies at a depth of 0.0 Å for Zn and 1.0 Å for Y", "note": "The lattice lengths are the unstrained crystal's, and the bare levels the strained film's.", "bare_work_function_eV": 3.8}, "fit": "4 cells of YZn(111) on 2 of Mg₂NF(100), with [1-21] along [010], in 83.0 Å² and 192 atoms; the film is strained by −0.6% and −4.5% in the plane and +2.1% along its normal", "values": {"electron_barrier_eV": 0.78, "hole_barrier_eV": 2.9, "work_of_separation_J_per_m2": 1.29, "shortest_distance_across_A": 2.09, "interface_dipole_eV": 1.72}, "standard_errors": {}, "definitions": {"electron_barrier_eV": "The substrate's conduction edge less the Fermi level.", "hole_barrier_eV": "The Fermi level less the substrate's valence edge.", "work_of_separation_J_per_m2": "The energy to part the interface into two relaxed slabs, with the film still strained.", "shortest_distance_across_A": "The shortest distance between an atom of the substrate and one of the film.", "interface_dipole_eV": "How far joining raises the film's levels against the substrate's, from where a common vacuum level puts them."}, "search": ["the learned potential PET-MAD, with D3's dispersion, relaxed 32 placings of 2 pairs of endings, and has a work of separation of 1.40 J/m² for this one", "Mg₂NF ends, before relaxing and in one cell of its face, in Mg₄N₂F₂, Mg₄N₂F₂ at 2.1 Å", "YZn ends, before relaxing and in one cell of its face, in Zn, Y at 1.0 Å, Zn at 2.1 Å"], "other_endings": ["in the same DFT with YZn ending in Y, Zn at 1.0 Å, Y at 2.1 Å, which ranks 0.20 J/m² behind: electron barrier 0.84 eV, hole barrier 2.84 eV, dipole +0.31 eV and work of separation 1.10 J/m², with a bare work function of 2.44 eV for YZn and Y–N nearest across (its joined cell's furthest atom, of Zn, moved 1.33 Å; less sure, for a rearranged joined cell)"], "bonding": "shortest distance across 2.09 Å (Zn–N, the film's atom first); contacts within 1.17 times their covalent radii and 0.7 Å of both atoms' shortest: Zn–N 2.4 per nm² at 2.09–2.18 Å, Y–F 1.2 per nm² at 2.31 Å, Y–N 2.4 per nm² at 2.32–2.33 Å, Zn–Mg 4.8 per nm² at 2.57–2.90 Å, Y–Mg 1.2 per nm² at 3.44 Å", "structure": {"cell_A": [[8.312, 0.0, 0.0], [0.0, 9.986, 0.0], [0.0, 0.0, 44.8]], "symbols": "Mg Mg Mg Mg N N F F Mg Mg Mg Mg N N F F Mg Mg Mg Mg N N F F Mg Mg Mg Mg N N F F Mg Mg Mg Mg N N F F Mg Mg Mg Mg N N F F Mg Mg Mg Mg N N F F Mg Mg Mg Mg N N F F Mg Mg Mg Mg N N F F Mg Mg Mg Mg N N F F Mg Mg Mg Mg N N F F Mg Mg Mg Mg N N F F Mg Mg Mg Mg N N F F Mg Mg Mg Mg N N F F Mg Mg Mg Mg N N F F Mg Mg Mg Mg N N F F Mg Mg Mg Mg N N F F Mg Mg Mg Mg N N F F Y Zn Y Zn Y Zn Y Zn Y Zn Y Zn Y Zn Y Zn Y Zn Y Zn Y Zn Y Zn Y Zn Y Zn Y Zn Y Zn Y Zn Y Zn Y Zn Y Zn Y Zn Y Zn Y Zn Y Zn", "substrate_atoms": 144, "positions_from_the_learned_potential_A": [[4.15, 2.89, 7.34], [2.07, 4.6, 7.35], [2.08, 0.44, 7.46], [8.31, 7.04, 7.46], [2.07, 2.48, 7.43], [4.15, 5.0, 7.43], [4.15, 9.86, 7.28], [2.08, 7.62, 7.28], [2.08, 7.86, 9.46], [8.31, 9.61, 9.46], [4.15, 5.32, 9.52], [2.08, 2.17, 9.52], [4.15, 7.48, 9.49], [2.08, 0.01, 9.49], [2.08, 4.97, 9.54], [4.15, 2.52, 9.54], [4.16, 2.86, 11.6], [2.08, 4.62, 11.6], [2.08, 0.37, 11.58], [8.31, 7.12, 11.58], [2.08, 2.49, 11.6], [4.15, 4.99, 11.6], [4.16, 9.97, 11.57], [2.08, 7.51, 11.57], [2.08, 7.86, 13.67], [0.0, 9.62, 13.67], [4.16, 5.36, 13.67], [2.08, 2.13, 13.67], [4.16, 7.49, 13.67], [2.08, 9.99, 13.67], [2.08, 4.99, 13.67], [4.16, 2.5, 13.67], [4.16, 2.87, 15.75], [2.08, 4.62, 15.75], [2.08, 0.37, 15.75], [0.0, 7.12, 15.75], [2.08, 2.5, 15.75], [4.16, 4.99, 15.75], [4.16, 9.99, 15.75], [2.08, 7.49, 15.75], [2.08, 7.86, 17.83], [0.0, 9.62, 17.83], [4.16, 5.36, 17.83], [2.08, 2.13, 17.83], [4.16, 7.49, 17.83], [2.08, 9.99, 17.83], [2.08, 4.99, 17.83], [4.16, 2.5, 17.83], [4.16, 2.85, 19.9], [2.08, 4.61, 19.87], [2.06, 0.37, 19.91], [0.02, 7.11, 19.91], [2.07, 2.49, 19.92], [4.14, 4.99, 19.92], [4.13, 0.02, 19.96], [2.07, 7.55, 19.94], [2.08, 7.84, 22.06], [8.31, 9.55, 21.93], [4.1, 5.35, 21.94], [2.02, 2.2, 22.01], [4.12, 7.49, 22.01], [2.01, 0.04, 22.08], [2.03, 4.87, 22.09], [4.12, 2.44, 22.0], [4.2, 2.88, 23.96], [2.09, 4.79, 24.28], [2.22, 0.41, 24.12], [8.25, 7.18, 24.2], [2.15, 2.53, 24.31], [8.25, 5.02, 24.42], [7.42, 9.23, 24.74], [2.13, 7.05, 24.27], [8.31, 2.89, 7.34], [6.23, 4.6, 7.35], [6.23, 0.44, 7.46], [4.15, 7.04, 7.46], [6.23, 2.48, 7.43], [8.31, 5.0, 7.43], [8.31, 9.86, 7.28], [6.23, 7.62, 7.28], [6.23, 7.86, 9.46], [4.15, 9.61, 9.46], [8.31, 5.32, 9.52], [6.23, 2.17, 9.52], [8.31, 7.48, 9.49], [6.23, 0.01, 9.49], [6.23, 4.97, 9.54], [8.31, 2.52, 9.54], [8.31, 2.86, 11.6], [6.23, 4.62, 11.6], [6.23, 0.37, 11.58], [4.15, 7.12, 11.58], [6.23, 2.49, 11.6], [8.31, 4.99, 11.6], [8.31, 9.97, 11.57], [6.23, 7.51, 11.57], [6.23, 7.86, 13.67], [4.16, 9.62, 13.67], [8.31, 5.36, 13.67], [6.23, 2.13, 13.67], [8.31, 7.49, 13.67], [6.23, 9.99, 13.67], [6.23, 4.99, 13.67], [8.31, 2.5, 13.67], [8.31, 2.87, 15.75], [6.23, 4.62, 15.75], [6.23, 0.37, 15.75], [4.16, 7.12, 15.75], [6.23, 2.5, 15.75], [8.31, 4.99, 15.75], [8.31, 9.99, 15.75], [6.23, 7.49, 15.75], [6.23, 7.86, 17.83], [4.16, 9.62, 17.83], [8.31, 5.36, 17.83], [6.23, 2.13, 17.83], [8.31, 7.49, 17.83], [6.23, 9.99, 17.83], [6.23, 4.99, 17.83], [8.31, 2.5, 17.83], [0.01, 2.9, 19.86], [6.24, 4.64, 19.89], [6.24, 0.36, 19.89], [4.14, 7.13, 19.9], [6.26, 2.5, 19.92], [0.02, 5.0, 19.91], [0.01, 9.92, 19.92], [6.24, 7.46, 19.95], [6.24, 7.81, 21.99], [4.15, 9.62, 21.98], [0.04, 5.32, 22.0], [6.35, 2.15, 21.95], [0.04, 7.45, 22.06], [6.28, 9.98, 21.98], [6.31, 4.96, 21.98], [0.05, 2.76, 22.1], [0.02, 2.85, 24.37], [6.23, 4.69, 23.98], [6.1, 0.43, 23.99], [4.23, 7.02, 24.06], [6.28, 2.48, 24.02], [4.17, 4.93, 23.95], [4.19, 0.11, 23.95], [6.23, 7.07, 23.87], [4.27, 9.92, 37.52], [7.04, 9.92, 36.54], [5.67, 2.43, 35.5], [4.31, 9.93, 34.47], [7.09, 9.93, 33.36], [5.71, 2.44, 32.36], [4.39, 9.94, 31.4], [7.21, 0.01, 30.2], [5.53, 2.26, 29.0], [4.33, 9.79, 27.44], [7.36, 9.74, 26.98], [5.93, 2.45, 26.15], [4.27, 4.93, 37.52], [7.04, 4.93, 36.54], [5.67, 7.43, 35.5], [4.31, 4.94, 34.47], [7.09, 4.93, 33.36], [5.71, 7.43, 32.36], [4.42, 4.92, 31.33], [7.03, 4.92, 29.83], [5.65, 7.65, 29.34], [4.63, 5.09, 28.41], [7.7, 5.02, 26.7], [5.58, 7.22, 26.61], [0.11, 2.43, 37.52], [2.88, 2.43, 36.54], [1.52, 4.93, 35.5], [0.15, 2.44, 34.47], [2.93, 2.44, 33.36], [1.56, 4.94, 32.36], [0.08, 2.5, 31.23], [2.98, 2.42, 30.44], [1.7, 4.77, 29.25], [0.01, 2.42, 28.02], [2.58, 2.46, 26.61], [4.46, 4.88, 26.04], [0.11, 7.43, 37.52], [2.88, 7.43, 36.54], [1.52, 9.92, 35.5], [0.15, 7.43, 34.47], [2.93, 7.43, 33.36], [1.56, 9.93, 32.36], [0.15, 7.37, 31.27], [2.91, 7.37, 30.27], [1.75, 0.0, 29.32], [0.12, 7.36, 28.27], [2.71, 7.17, 27.07], [1.82, 9.73, 26.59]], "relaxed_positions_A": [[4.15, 2.89, 7.34], [2.07, 4.6, 7.35], [2.08, 0.44, 7.46], [8.31, 7.04, 7.46], [2.07, 2.48, 7.43], [4.15, 5.0, 7.43], [4.15, 9.86, 7.28], [2.08, 7.62, 7.28], [2.08, 7.86, 9.46], [8.31, 9.61, 9.46], [4.15, 5.32, 9.52], [2.08, 2.17, 9.52], [4.15, 7.48, 9.49], [2.08, 0.01, 9.49], [2.08, 4.97, 9.54], [4.15, 2.52, 9.54], [4.16, 2.86, 11.6], [2.08, 4.62, 11.6], [2.08, 0.37, 11.58], [8.31, 7.12, 11.58], [2.08, 2.49, 11.6], [4.15, 4.99, 11.6], [4.16, 9.97, 11.57], [2.08, 7.51, 11.57], [2.08, 7.86, 13.67], [0.0, 9.62, 13.67], [4.16, 5.36, 13.67], [2.08, 2.13, 13.67], [4.16, 7.49, 13.67], [2.08, 9.99, 13.67], [2.08, 4.99, 13.67], [4.16, 2.5, 13.67], [4.16, 2.87, 15.75], [2.08, 4.62, 15.75], [2.08, 0.37, 15.75], [0.0, 7.12, 15.75], [2.08, 2.5, 15.75], [4.16, 4.99, 15.75], [4.16, 9.99, 15.75], [2.08, 7.49, 15.75], [2.08, 7.86, 17.83], [0.0, 9.62, 17.83], [4.16, 5.36, 17.83], [2.08, 2.13, 17.83], [4.16, 7.49, 17.83], [2.08, 9.99, 17.83], [2.08, 4.99, 17.83], [4.16, 2.5, 17.83], [4.16, 2.85, 19.92], [2.07, 4.62, 19.9], [2.06, 0.38, 19.92], [0.02, 7.11, 19.93], [2.07, 2.49, 19.91], [4.15, 4.99, 19.92], [4.14, 0.01, 19.94], [2.07, 7.53, 19.92], [2.07, 7.82, 22.11], [8.3, 9.54, 21.93], [4.1, 5.34, 21.97], [2.01, 2.2, 22.03], [4.13, 7.5, 22.01], [2.01, 0.03, 22.04], [2.02, 4.85, 22.04], [4.13, 2.45, 21.97], [4.2, 2.81, 23.97], [2.08, 4.78, 24.3], [2.18, 0.39, 24.1], [8.26, 7.2, 24.22], [2.12, 2.52, 24.27], [8.26, 5.01, 24.41], [7.26, 9.15, 24.8], [2.09, 6.93, 24.01], [8.31, 2.89, 7.34], [6.23, 4.6, 7.35], [6.23, 0.44, 7.46], [4.15, 7.04, 7.46], [6.23, 2.48, 7.43], [8.31, 5.0, 7.43], [8.31, 9.86, 7.28], [6.23, 7.62, 7.28], [6.23, 7.86, 9.46], [4.15, 9.61, 9.46], [8.31, 5.32, 9.52], [6.23, 2.17, 9.52], [8.31, 7.48, 9.49], [6.23, 0.01, 9.49], [6.23, 4.97, 9.54], [8.31, 2.52, 9.54], [8.31, 2.86, 11.6], [6.23, 4.62, 11.6], [6.23, 0.37, 11.58], [4.15, 7.12, 11.58], [6.23, 2.49, 11.6], [8.31, 4.99, 11.6], [8.31, 9.97, 11.57], [6.23, 7.51, 11.57], [6.23, 7.86, 13.67], [4.16, 9.62, 13.67], [8.31, 5.36, 13.67], [6.23, 2.13, 13.67], [8.31, 7.49, 13.67], [6.23, 9.99, 13.67], [6.23, 4.99, 13.67], [8.31, 2.5, 13.67], [8.31, 2.87, 15.75], [6.23, 4.62, 15.75], [6.23, 0.37, 15.75], [4.16, 7.12, 15.75], [6.23, 2.5, 15.75], [8.31, 4.99, 15.75], [8.31, 9.99, 15.75], [6.23, 7.49, 15.75], [6.23, 7.86, 17.83], [4.16, 9.62, 17.83], [8.31, 5.36, 17.83], [6.23, 2.13, 17.83], [8.31, 7.49, 17.83], [6.23, 9.99, 17.83], [6.23, 4.99, 17.83], [8.31, 2.5, 17.83], [0.01, 2.9, 19.89], [6.24, 4.64, 19.91], [6.24, 0.37, 19.9], [4.14, 7.14, 19.92], [6.25, 2.5, 19.9], [0.01, 5.01, 19.91], [0.0, 9.93, 19.89], [6.23, 7.47, 19.93], [6.23, 7.81, 22.03], [4.14, 9.63, 21.98], [0.03, 5.32, 22.05], [6.34, 2.16, 21.97], [0.01, 7.45, 22.04], [6.28, 9.98, 21.98], [6.3, 4.91, 21.98], [0.04, 2.74, 22.03], [0.01, 2.84, 24.4], [6.22, 4.68, 24.01], [6.09, 0.44, 24.01], [4.18, 6.99, 24.12], [6.29, 2.49, 24.03], [4.17, 4.89, 23.97], [4.16, 0.35, 23.87], [6.22, 6.96, 23.86], [4.29, 9.88, 37.5], [7.06, 9.88, 36.53], [5.69, 2.39, 35.48], [4.33, 9.89, 34.46], [7.1, 9.88, 33.35], [5.73, 2.4, 32.34], [4.4, 9.88, 31.41], [7.25, -0.05, 30.31], [5.54, 2.19, 29.04], [4.3, 9.8, 27.4], [7.31, 9.72, 27.04], [5.95, 2.47, 26.18], [4.29, 4.89, 37.5], [7.06, 4.89, 36.53], [5.69, 7.39, 35.48], [4.33, 4.89, 34.46], [7.1, 4.89, 33.35], [5.73, 7.39, 32.34], [4.44, 4.89, 31.35], [7.08, 4.87, 29.89], [5.69, 7.64, 29.37], [4.79, 4.99, 28.41], [7.79, 5.02, 26.68], [5.64, 7.18, 26.61], [0.13, 2.39, 37.5], [2.9, 2.39, 36.53], [1.54, 4.89, 35.48], [0.17, 2.4, 34.46], [2.95, 2.39, 33.35], [1.58, 4.89, 32.34], [0.12, 2.47, 31.25], [3.01, 2.4, 30.42], [1.78, 4.71, 29.19], [-0.01, 2.4, 28.01], [2.52, 2.38, 26.56], [4.39, 4.84, 26.04], [0.13, 7.38, 37.5], [2.9, 7.39, 36.53], [1.54, 9.88, 35.48], [0.17, 7.39, 34.46], [2.95, 7.39, 33.35], [1.58, 9.89, 32.34], [0.19, 7.32, 31.29], [2.96, 7.34, 30.37], [1.76, -0.02, 29.3], [0.17, 7.38, 28.26], [2.86, 7.17, 27.29], [1.75, 9.56, 26.49]], "largest_force_eV_per_A": 0.014}, "notes_on_the_results": {"warnings": ["The joined cell has rearranged, moving an atom of F in Mg₂NF by 1.5 Å and an atom of Zn in YZn by 2.8 Å, and another search could end elsewhere.", "Alone, the slab of YZn has rearranged, moving an atom of Zn by 3.1 Å, much as in the joined cell. Its bare levels are that slab's, and the work is measured against it."]}, "run_times": ["structure search with the learned potential PET-MAD and D3 (192 atoms): 529 s on 16 vCPUs (AMD EPYC).", "r²SCAN+rVV10 potentials and edges of a bulk crystal in our DFT code (8 atoms): 4 s on 16 vCPUs (AMD EPYC).", "HSE06 band edges of a bulk crystal in our DFT code (8 atoms): 4 s on 16 vCPUs (AMD EPYC).", "r²SCAN+rVV10 relaxation of a slab in our DFT code, 5 runs (48 to 192 atoms): 48 to 976 s each on 16 vCPUs (AMD EPYC, Intel Xeon).", "r²SCAN+rVV10 single point of a slab in our DFT code, 5 runs (48 to 192 atoms): 59 to 800 s each on 16 vCPUs (Intel Xeon)."]}